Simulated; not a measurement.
{"subject": "a clean grain boundary", "material": "Ge (diamond)", "boundary": "Σ29 (423)[11-2] symmetric tilt boundary", "method": "Plane-wave PAW DFT in our DFT code, at 0 K, without vibrations or spin–orbit coupling. The cell is a periodic bicrystal of 236 atoms, with two equivalent boundaries about 16 Å apart. r²SCAN relaxed its atoms (to 0.01 eV/Å, from a shaken start in place of the program's test for saddles) and its third vector, with the other two held at r²SCAN's bulk lattice. The boundary's energy is the bicrystal's excess over the perfect crystal, on the same k-points in the plane. The work of separation is the energy to part one boundary into two faces in the same repeat, so it has no plastic work and no larger reconstruction. The faces are as the cut leaves them, and may keep part of the boundary. r²SCAN relaxed the faces on a coarser mesh, and their energy is on the bicrystal's. The values in HSE06 and PBEsol are single points on r²SCAN's structures, scaled evenly to each method's own bulk volume. The bicrystal's mesh has 3 k-points, a Gaussian smearing of 0.01 eV is extrapolated to none, and the smooth cutoff's middle is 450 eV in r²SCAN, 300 eV in HSE06 and 450 eV in PBEsol. The search for lower electronic states was on for these energies.", "search": "Potentials only proposed the structures. 3,790 trials, many with annealing, varied the grains' slide and the boundary's number of atoms, in repeats of up to 2 coincidence cells. Most ran on Tersoff's and Kumagai's potentials for silicon, scaled to this lattice, and the learned potential PET-MAD ranked the best. The first two searches, which were independent, did not end on the same energy. r²SCAN relaxed 7 candidates, and this is the lowest that ended soundly, or the simplest within 0.003 J/m² plus 0.7% of it. The cut is the weakest that the potential found among 147 flat and wavy ones, with the two weakest compared in r²SCAN.", "lab_check": "Our energies of semiconductors' boundaries have no lab check, as we found no usable measurement in Si or Ge.", "our_tests": "These are of samples from all our crystals. Of 62 boundaries searched again, about three times as long and from other seeds, 4 fell by 3 to 5% in energy and no other by over 1%. In 30, grains 1.7 times as thick changed the energy by 1.3% on average (at most 6.5%), and the excess volume by 0.03 Å (10% of its mean). Relaxing 13 again, with no symmetry and the program's own tolerances and test for saddles, left 12 within 0.5%, while one grain of the other transformed. On six, VASP's r²SCAN was within 3% of our DFT code's in the work of separation, and in the energy within 4%, or 0.003 J/m² for a twin of 0.02.", "doubts": ["Its work of separation is an upper bound, as a larger repeat or a further search may find a weaker cut.", "Some of these results are doubtful; see the notes after them."], "geometry": {"relation": "The upper grain is the lower one turned by 180° about the boundary's normal.", "disorientation_deg": 46.4, "lower_grain's_directions": {"x": "[11-2]", "y": "[-7 11 2]"}, "r²SCAN_lattice_constants_A": [5.677, 5.677, 5.677], "in_series": ["symmetric tilt about [11-2], at 149.6° (the tilt angle, which is 0° on (1-10))"]}, "boundary_energy_J_m2": {"r²SCAN": 0.682, "HSE06": 0.692, "PBEsol": 0.574}, "work_of_separation_J_m2": {"r²SCAN": 1.76, "HSE06": 1.74, "PBEsol": 1.62}, "agreement": "The methods agree on the sign of the boundary's energy, and span 17% of r²SCAN's value. The methods agree on the sign of the work of separation, and span 8% of r²SCAN's value.", "r²SCAN_plain_faces": {"about": "r²SCAN relaxed the perfect crystal's slab, 14 Å thick or more and in its smallest repeat, at the flat cut on this plane that the potential found weakest. Where the grains' planes differ, it's the mean of their two slabs. The work to those faces is the work of that cleaving less the boundary's energy.", "work_of_cleaving_the_perfect_crystal_J_m2": 2.36, "work_of_separation_to_those_faces_J_m2": 1.68}, "r²SCAN_form": {"about": "A bond joins atoms within 3.07 Å. An atom is disturbed if its nearest shells, of twelve or more atoms, lie, as a root mean square, over a tenth of the shortest bond from their places in either grain. A hole's radius is the distance from its middle to the nearest nucleus. Counts are for one boundary.", "excess_volume_A3_per_A2": 0.12, "repeat_in_coincidence_cells": 2, "repeat's_area_A2": 173.5, "the_boundary's_plane_is": "no mirror or glide plane", "disturbed_atoms_per_nm2": 34.0, "net_bonds_missing_per_nm2": 0.6, "bonds_cut_in_separation_per_nm2": 9.2, "shortest_distances_A": {"bicrystal": {"Ge–Ge": 2.37}, "bulk": {"Ge–Ge": 2.46}}, "roomiest_hole's_radius_A": {"bicrystal": 2.94, "bulk": 2.46}}, "r²SCAN_sites": {"about": "The 12 most disturbed of the boundary's unlike sites, and then the bulk's.", "columns": ["element", "height_over_the_boundary_A", "in_each_repeat", "bonds", "shortest_bond_A", "mean_bond_A", "voronoi_volume_A3", "bader_charge_e"], "rows": [["Ge", -0.63, 1, 4, 2.43, 2.49, 24.7, -0.02], ["Ge", -0.73, 1, 4, 2.37, 2.43, 21.4, -0.04], ["Ge", 0.83, 1, 3, 2.41, 2.43, 24.5, -0.03], ["Ge", 0.89, 1, 3, 2.38, 2.39, 26.1, -0.02], ["Ge", -0.2, 1, 4, 2.38, 2.4, 21.1, -0.03], ["Ge", -0.27, 1, 4, 2.45, 2.5, 24.2, 0.0], ["Ge", 0.45, 1, 4, 2.41, 2.46, 22.4, -0.02], ["Ge", 0.43, 1, 4, 2.39, 2.46, 23.0, -0.04], ["Ge", 1.07, 1, 4, 2.43, 2.44, 23.0, -0.04], ["Ge", -0.96, 1, 4, 2.4, 2.44, 23.1, -0.06], ["Ge", -0.14, 1, 4, 2.45, 2.48, 23.5, 0.0], ["Ge", -0.67, 1, 4, 2.45, 2.54, 26.7, 0.02], ["Ge", "bulk", null, 4, 2.46, 2.46, 22.9, 0.0]]}, "band_edges_eV": {"about": "The bicrystal's levels are of its sampled k-points alone, which can miss their extremes by tenths of an eV, and a level within about 0.05 eV of an edge can't be told from it. The grains' edges are the perfect crystal's, aligned by the potentials at the atoms in their middles, and where the grains differ, the edge nearer to midgap is taken, and their offset alone narrows the cell's gap. A level beyond its edge, or a gap wider than the crystal's, comes from that sampling or the thin grains, and means only that no level was found in the gap there.", "r²SCAN": {"gap": 0.23, "the_perfect_crystal's_gap": 0.35, "highest_filled_level_over_the_valence_edge": -0.14, "lowest_empty_level_over_the_conduction_edge": -0.26}, "HSE06": {"gap": 0.44, "the_perfect_crystal's_gap": 0.71, "highest_filled_level_over_the_valence_edge": -0.12, "lowest_empty_level_over_the_conduction_edge": -0.39}}, "r²SCAN_other_forms": [{"repeat_in_coincidence_cells": 1, "boundary_energy_J_m2": 0.7, "excess_volume_A3_per_A2": 0.19}, {"repeat_in_coincidence_cells": 2, "boundary_energy_J_m2": 0.713, "excess_volume_A3_per_A2": 0.1}], "r²SCAN_structure": {"about": "The relaxed bicrystal, in Cartesian Å. One boundary lies at z = 15.66, and the other at about 0.", "cell": [[13.905, 0.0, 0.0], [-4.635, 12.48, 0.0], [0.0, 0.0, 31.329]], "atoms": ["Ge 9.38 4.40 0.43", "Ge 2.39 4.62 0.45", "Ge 12.90 2.62 0.50", "Ge 11.88 4.87 0.82", "Ge 0.96 6.58 0.83", "Ge 8.46 6.56 0.89", "Ge 4.83 4.83 0.94", "Ge 5.81 2.59 1.07", "Ge 9.47 0.69 1.45", "Ge 2.47 0.78 1.59", "Ge 1.25 2.85 1.62", "Ge 8.36 11.23 1.63", "Ge 8.19 2.74 1.71", "Ge 11.85 0.93 1.97", "Ge 1.47 11.47 2.18", "Ge -1.91 9.50 2.21", "Ge 4.92 9.47 2.35", "Ge 4.74 1.00 2.56", "Ge -3.30 11.47 2.70", "Ge 3.78 11.57 2.94", "Ge 1.45 7.47 3.01", "Ge 8.34 7.48 3.08", "Ge 7.22 9.66 3.17", "Ge 0.30 9.62 3.25", "Ge -1.99 5.53 3.26", "Ge 4.91 5.54 3.36", "Ge 10.80 7.71 3.51", "Ge 3.79 7.70 3.65", "Ge 1.34 3.58 4.00", "Ge 8.34 3.54 4.02", "Ge 0.25 5.76 4.28", "Ge 7.19 5.69 4.30", "Ge 11.89 1.64 4.37", "Ge 10.73 3.80 4.62", "Ge 3.69 3.85 4.77", "Ge 4.83 1.69 4.83", "Ge -3.26 12.17 5.09", "Ge 3.78 12.23 5.25", "Ge 0.24 1.86 5.35", "Ge 7.21 1.87 5.43", "Ge 7.24 10.28 5.56", "Ge 0.26 10.28 5.61", "Ge 6.15 12.46 5.82", "Ge 10.73 8.35 5.96", "Ge -0.97 12.37 6.00", "Ge 3.77 8.35 6.05", "Ge 9.53 10.46 6.42", "Ge 2.57 10.47 6.43", "Ge 7.19 6.37 6.64", "Ge 0.23 6.39 6.65", "Ge 6.08 8.55 6.87", "Ge -0.91 8.55 6.89", "Ge 10.72 4.46 7.02", "Ge 3.69 4.47 7.18", "Ge 9.56 6.62 7.26", "Ge 2.57 6.64 7.36", "Ge 0.25 2.50 7.74", "Ge 7.22 2.53 7.77", "Ge -0.91 4.66 7.96", "Ge 6.03 4.66 7.96", "Ge 10.78 0.63 8.17", "Ge 3.69 0.54 8.37", "Ge 9.58 2.76 8.39", "Ge 2.56 2.71 8.55", "Ge 2.55 11.12 8.78", "Ge 9.52 11.12 8.82", "Ge 6.04 0.80 9.08", "Ge 13.04 0.81 9.14", "Ge 6.07 9.20 9.25", "Ge -0.94 9.20 9.28", "Ge 4.93 11.37 9.36", "Ge 9.54 7.28 9.64", "Ge 2.57 7.28 9.72", "Ge -2.11 11.32 9.73", "Ge 1.37 9.40 10.09", "Ge 8.37 9.40 10.12", "Ge 6.04 5.32 10.32", "Ge -0.89 5.32 10.34", "Ge 4.88 7.46 10.51", "Ge -2.09 7.46 10.54", "Ge 9.59 3.41 10.73", "Ge 8.42 5.55 10.92", "Ge 2.57 3.32 10.97", "Ge 1.47 5.51 11.01", "Ge 6.05 1.47 11.46", "Ge 13.03 1.46 11.57", "Ge 4.94 12.05 11.66", "Ge 11.85 3.62 11.67", "Ge 4.89 3.64 11.72", "Ge 8.44 1.72 12.06", "Ge -2.14 11.93 12.18", "Ge 1.37 10.06 12.46", "Ge 1.42 1.64 12.50", "Ge 8.36 10.04 12.54", "Ge 7.15 12.16 12.74", "Ge 0.23 12.22 12.78", "Ge 4.87 8.13 12.86", "Ge 3.76 10.30 12.86", "Ge -2.10 8.07 12.91", "Ge 8.45 6.24 13.24", "Ge 1.48 6.18 13.34", "Ge -3.30 10.15 13.55", "Ge 0.22 8.25 13.67", "Ge 7.15 8.26 13.70", "Ge 11.89 4.23 14.06", "Ge 4.94 4.43 14.07", "Ge 10.72 6.39 14.34", "Ge 8.49 2.61 14.35", "Ge 3.72 6.54 14.38", "Ge 7.30 4.66 14.67", "Ge 0.34 4.48 14.70", "Ge 4.02 11.42 14.94", "Ge 1.52 2.35 14.99", "Ge 10.92 0.06 15.03", "Ge 4.96 0.56 15.08", "Ge 10.72 2.54 15.39", "Ge 7.33 0.87 15.47", "Ge 3.93 2.74 15.52", "Ge -0.11 8.08 16.09", "Ge 6.88 7.86 16.12", "Ge -3.63 9.86 16.16", "Ge -2.61 7.61 16.49", "Ge 8.31 5.90 16.49", "Ge 0.81 5.92 16.56", "Ge 4.44 7.65 16.61", "Ge 3.46 9.89 16.74", "Ge -0.20 11.79 17.11", "Ge 6.80 11.70 17.25", "Ge 8.02 9.63 17.28", "Ge 0.91 1.25 17.30", "Ge 1.08 9.74 17.38", "Ge -2.58 11.55 17.63", "Ge 7.80 1.01 17.84", "Ge 11.18 2.98 17.87", "Ge 4.35 3.01 18.01", "Ge 4.53 11.48 18.23", "Ge 12.57 1.01 18.37", "Ge 5.49 0.91 18.60", "Ge 7.82 5.01 18.68", "Ge 0.93 5.00 18.75", "Ge 2.05 2.82 18.84", "Ge 8.97 2.86 18.92", "Ge 11.26 6.95 18.92", "Ge 4.36 6.94 19.02", "Ge -1.53 4.77 19.17", "Ge 5.48 4.78 19.32", "Ge 7.93 8.90 19.66", "Ge 0.93 8.94 19.69", "Ge 9.02 6.72 19.95", "Ge 2.08 6.79 19.96", "Ge -2.62 10.84 20.04", "Ge -1.46 8.68 20.28", "Ge 5.58 8.63 20.44", "Ge 4.44 10.79 20.50", "Ge 12.53 0.31 20.75", "Ge 5.49 0.25 20.91", "Ge 9.03 10.62 21.01", "Ge 2.06 10.61 21.09", "Ge 2.03 2.20 21.23", "Ge 9.01 2.20 21.28", "Ge 3.12 0.02 21.48", "Ge -1.46 4.13 21.62", "Ge 10.24 0.11 21.67", "Ge 5.50 4.13 21.72", "Ge -0.26 2.02 22.08", "Ge 6.70 2.01 22.09", "Ge 2.08 6.11 22.30", "Ge 9.04 6.09 22.32", "Ge 3.19 3.94 22.54", "Ge 10.18 3.93 22.56", "Ge -1.45 8.02 22.69", "Ge 5.58 8.01 22.84", "Ge -0.29 5.86 22.93", "Ge 6.70 5.84 23.03", "Ge 9.02 9.98 23.41", "Ge 2.05 9.95 23.43", "Ge 10.18 7.82 23.63", "Ge 3.24 7.82 23.63", "Ge -1.51 11.85 23.83", "Ge 5.58 11.94 24.04", "Ge -0.31 9.72 24.05", "Ge 6.71 9.77 24.21", "Ge 6.72 1.36 24.45", "Ge -0.25 1.36 24.48", "Ge 3.23 11.68 24.74", "Ge -3.77 11.67 24.80", "Ge 3.20 3.28 24.91", "Ge 10.21 3.28 24.94", "Ge 4.34 1.11 25.02", "Ge -0.27 5.20 25.31", "Ge 6.70 5.21 25.39", "Ge 11.38 1.16 25.40", "Ge 7.90 3.08 25.75", "Ge 0.90 3.08 25.78", "Ge 3.23 7.16 25.98", "Ge 10.16 7.16 26.00", "Ge 4.39 5.02 26.18", "Ge 11.36 5.02 26.20", "Ge -0.32 9.07 26.39", "Ge 0.85 6.93 26.59", "Ge 6.70 9.16 26.63", "Ge 7.80 6.97 26.68", "Ge 3.22 11.01 27.12", "Ge -3.76 11.02 27.23", "Ge 4.33 0.43 27.33", "Ge -2.58 8.86 27.34", "Ge 4.38 8.84 27.38", "Ge 0.83 10.76 27.73", "Ge 11.41 0.55 27.84", "Ge 7.90 2.42 28.13", "Ge 7.85 10.84 28.16", "Ge 0.91 2.44 28.20", "Ge 2.12 0.32 28.41", "Ge 9.04 0.26 28.44", "Ge 4.40 4.35 28.52", "Ge 5.51 2.18 28.53", "Ge 11.37 4.41 28.57", "Ge 0.82 6.24 28.91", "Ge 7.79 6.30 29.01", "Ge 12.57 2.33 29.21", "Ge 9.05 4.23 29.33", "Ge 2.12 4.22 29.36", "Ge -2.62 8.25 29.72", "Ge 4.33 8.05 29.74", "Ge -1.45 6.09 30.00", "Ge 0.78 9.87 30.02", "Ge 5.55 5.94 30.05", "Ge 1.97 7.82 30.33", "Ge 8.93 8.00 30.37", "Ge 5.25 1.06 30.60", "Ge 7.75 10.13 30.66", "Ge -1.65 12.42 30.69", "Ge 4.31 11.92 30.75", "Ge -1.45 9.94 31.06", "Ge 1.94 11.61 31.13", "Ge 5.34 9.74 31.19"]}, "notes_on_the_results": {"doubts": ["Few or none of the search's random starts led straight to this form, so a lower one may well exist.", "With all its atoms free, the cleaved cell's thin grains or its second boundary changed, and r²SCAN's work of separation was 1.75 J/m². So the half of it around that boundary was held, which can leave the work a few per cent high.", "On the final mesh the cleaved cell has a force of 0.4 eV/Å left, counting its held atoms.", "The grains are distorted even in their middles (an atom's neighbours lie up to 0.17 Å from their places), so the two boundaries interact. ", "Its other forms may differ from it only in their grains' thickness.", "In r²SCAN and HSE06 the cleaved cell is spin-polarised."]}, "run_times": ["search for the boundary's low forms, on Tersoff's potential for silicon (in LAMMPS) and the learned potential PET-MAD, 2 runs: 1,252 to 1,704 s each on 16 vCPUs (AMD EPYC, Intel Xeon).", "search for the boundary's low forms, on Kumagai's potential for silicon (in LAMMPS) and the learned potential PET-MAD, 2 runs: 1,271 to 1,680 s each on 16 vCPUs (AMD EPYC, Intel Xeon).", "r²SCAN relaxation of the bulk, in our DFT code (2 atoms): 6 s on 16 vCPUs (AMD EPYC).", "r²SCAN relaxation of one form of the boundary, with single points of it and of the perfect crystal, in our DFT code, 4 runs (230 to 238 atoms): 25 to 36 s each on one H100.", "r²SCAN relaxation of one form of the boundary, with single points of it and of the perfect crystal, in our DFT code, 3 runs (112 to 118 atoms): 187 to 315 s each on 16 vCPUs (AMD EPYC).", "r²SCAN single points of the bicrystal and the perfect crystal, in our DFT code, 3 runs (118 to 238 atoms): 20 to 38 s each on one H100.", "search for the weakest cut, on the learned potential PET-MAD, 2 runs (236 atoms): 343 to 416 s each on 16 vCPUs (AMD EPYC).", "r²SCAN relaxation and single point of the cleaved cell, in our DFT code, 5 runs (54 to 236 atoms): 16 to 115 s each on one H100.", "HSE06 relaxation of the bulk, in our DFT code (2 atoms): 26 s on 16 vCPUs (AMD EPYC).", "HSE06 single points of the bicrystal and the perfect crystal, in our DFT code (236 atoms): 138 s on one H100.", "HSE06 single point of the cleaved cell, in our DFT code (236 atoms): 279 s on one H100.", "PBEsol relaxation of the bulk, in our DFT code (2 atoms): 5 s on 16 vCPUs (AMD EPYC).", "PBEsol single points of the bicrystal and the perfect crystal, in our DFT code (236 atoms): 23 s on one H100.", "PBEsol single point of the cleaved cell, in our DFT code (236 atoms): 51 s on one H100.", "search for the perfect crystal's weakest flat cut, on the learned potential PET-MAD (54 atoms): 39 s on 8 vCPUs (AMD EPYC)."]}